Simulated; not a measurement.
{"material": "R-3m RbErS₂(10-11) on I-42d MgGeP₂(110)", "family": "junctions of semiconductors and insulators", "design": {"substrate": "MgGeP2", "film": "RbErS2", "fit": 1}, "method": "One abrupt interface between two stoichiometric slabs in vacuum, at 0 K, with the film strained to the substrate. Indices are on the axes of each space group's standard setting. Each crystal was relaxed beforehand in r²SCAN+rVV10 in VASP. The learned potential PET-MAD ranked its faces and endings, and with D3 chose the arrangement, and but for magnetic metals and some other magnets set the film's thinning and inner displacements and each slab's far face, which DFT holds as they are. r²SCAN+rVV10 in our DFT code (PAW, 480 eV, dipole correction) relaxed up to 6 Å on each side of the interface, and the same atoms of each slab alone, for up to three pairs of endings. The values are those of the pair with the highest work of separation less the cost of its two cuts, which is the potential's less what the bare slabs gain in DFT. Band edges are those of the unstrained bulk crystals in HSE06, plus any spin–orbit shift from r²SCAN in VASP, lined up by the atoms' potentials in each slab's middle, and followed to the interface along any field there.", "check_against_measurements": {"summary": "The valence offsets were compared with published measurements on 103 pairs, whatever face was measured, and the conduction offsets on 40, many of them derived from measured gaps. They were 0.91 and 0.93 eV off (root mean square). Half of the valence offsets were within 0.38 eV, but 19 missed by over 1 eV, and the worst by 3.9 eV. Sorted afterwards, those with a face that is said to be made neutral by a partly filled plane, or with a warning of a field, did no better than predicting no change, and those with a gap of over 6 eV were about 1.2 eV off. The work and the dipole are unchecked. About a fifth of the library was added after this comparison: most of its magnets, ordered alloys and semimetals, every crystal of over 24 atoms, and those with Pr, Nd or a noble gas.", "properties": {"valence offset": {"bar": "missed, with a mean error in a change of 0.92 eV, against a bar of 0.35 and 1.76 for predicting no change", "least_change_taken_as_resolved": "0.95 eV"}, "conduction offset": {"bar": "missed, with a mean error in a change of 0.70 eV, against a bar of 0.35 and 1.42 for predicting no change", "least_change_taken_as_resolved": "0.95 eV"}}}, "known_limit": "Where our DFT code holds a lanthanide's 4f shell in the core, it uses pslibrary's PAW files with an added f projector. That projector was set by agreement with VASP, so a repeat in VASP isn't wholly independent. Our DFT code often warns that a k-mesh, which is shifted off Γ, lacks the crystal's symmetry. For 107 bulk crystals with that warning, the HSE06 gaps were within 0.1 eV of VASP's. Its effect on the slabs is untested.", "warnings": ["The 4f electrons of Er are held in the core, as for a trivalent atom, by pslibrary's PAW files with an added f projector that was set by agreement with VASP.", "Nothing tests how far the two crystals would react in time, or whether this interface could be grown. Other faces, endings or oxygen contents can give very different values."], "caution": "Some of these results are doubtful; see the notes after them.", "substrate": {"formula": "MgGeP2", "space_group": "I-42d", "lattice_lengths_A": [5.746, 5.746, 10.588], "face": "(110)", "cells_in_the_ending": 1, "outer_planes_before_relaxing": "MgGeP₂, MgGeP₂ at 2.2 Å", "on_the_relaxed_bare_face": "each element's outermost atom lies at a depth of 0.0 Å for P, 0.7 Å for Mg and 0.8 Å for Ge", "hse06_gap_eV": 2.09, "r2scan_rvv10_gap_without_spin_orbit_coupling_eV": 1.67, "spin_orbit_coupling_included": true, "bare_ionisation_energy_eV": 5.79, "bare_electron_affinity_eV": 3.71}, "film": {"formula": "RbErS2", "space_group": "R-3m", "lattice_lengths_A": [3.999, 3.999, 22.825], "face": "(10-11)", "cells_in_the_ending": 2, "outer_planes_before_relaxing": "Rb, S₂ at 0.8 Å, Er₂ at 1.7 Å, S₂ at 2.6 Å", "on_the_relaxed_bare_face": "each element's outermost atom lies at a depth of 0.0 Å for Rb, 1.1 Å for S and 2.1 Å for Er", "note": "The lattice lengths are the unstrained crystal's, and the bare levels the strained film's.", "hse06_gap_eV": 3.16, "r2scan_rvv10_gap_without_spin_orbit_coupling_eV": 2.63, "spin_orbit_coupling_included": true, "bare_ionisation_energy_eV": 4.75, "bare_electron_affinity_eV": 1.59}, "fit": "4 cells of RbErS₂(10-11) on 3 of MgGeP₂(110), with [01-1-1] along [1-10], in 129.1 Å² and 204 atoms; the film is strained by +2.6% and +2.1% in the plane and −1.1% along its normal", "values": {"valence_offset_eV": -0.79, "conduction_offset_eV": 0.29, "work_of_separation_J_per_m2": 0.47, "shortest_distance_across_A": 2.3, "interface_dipole_eV": -1.83, "alignment": "straddling (type I), with the lower conduction edge in MgGeP₂ and the higher valence edge in MgGeP₂"}, "standard_errors": {}, "definitions": {"valence_offset_eV": "The film's valence edge less the substrate's.", "conduction_offset_eV": "The film's conduction edge less the substrate's.", "work_of_separation_J_per_m2": "The energy to part the interface into two relaxed slabs, with the film still strained.", "shortest_distance_across_A": "The shortest distance between an atom of the substrate and one of the film.", "interface_dipole_eV": "How far joining raises the film's levels against the substrate's, from where a common vacuum level puts them."}, "search": ["the learned potential PET-MAD, with D3's dispersion, relaxed 32 placings, and has a work of separation of 0.54 J/m² for this one", "MgGeP₂ ends, before relaxing and in one cell of its face, in MgGeP₂, MgGeP₂ at 2.2 Å", "RbErS₂(10-11) is made neutral by a partly filled outer plane, and ends, before relaxing and in 2 cells of its face, in Rb, S₂ at 0.8 Å, Er₂ at 1.7 Å, S₂ at 2.6 Å", "the potential has no spin, and was given Y in place of Er"], "other_endings": [], "bonding": "shortest distance across 2.30 Å (S–Ge, the film's atom first); contacts within 1.17 times their covalent radii and 0.7 Å of both atoms' shortest: S–Ge 0.8 per nm² at 2.30 Å, S–Mg 2.3 per nm² at 2.48–2.79 Å, Er–P 1.5 per nm² at 2.91–3.11 Å, Rb–P 3.9 per nm² at 3.13–3.51 Å, Rb–Mg 1.5 per nm² at 3.42–3.83 Å, Rb–Ge 0.8 per nm² at 3.55 Å, Er–Ge 0.8 per nm² at 3.56 Å", "structure": {"cell_A": [[4.947, 6.446, 0.0], [-15.073, 6.446, 0.0], [0.0, 0.0, 51.84]], "symbols": "P Mg Ge P P Mg Ge P P Mg Ge P P Mg Ge P P Mg Ge P P Mg Ge P P Mg Ge P P Mg Ge P P Mg Ge P P Mg Ge P P Mg Ge P P Mg Ge P P Mg Ge P P Mg Ge P P Mg Ge P P Mg Ge P P Mg Ge P P Mg Ge P P Mg Ge P P Mg Ge P P Mg Ge P P Mg Ge P P Mg Ge P P Mg Ge P P Mg Ge P P Mg Ge P P Mg Ge P Rb S S Er Er S S Rb Rb S S Er Er S S Rb Rb S S Er Er S S Rb Rb S S Er Er S S Rb Rb S S Er Er S S Rb Rb S S Er Er S S Rb Rb S S Er Er S S Rb Rb S S Er Er S S Rb Rb S S Er Er S S Rb Rb S S Er Er S S Rb Rb S S Er Er S S Rb Rb S S Er Er S S Rb", "substrate_atoms": 108, "positions_from_the_learned_potential_A": [[-8.51, 3.84, 6.56], [-9.89, 12.67, 7.24], [-5.46, 9.53, 7.36], [-5.83, 7.29, 6.93], [-6.91, 10.55, 8.82], [-9.28, 9.67, 8.87], [-11.71, 6.43, 8.95], [-2.83, 7.17, 9.13], [-6.16, 7.14, 10.88], [-5.93, 9.67, 11.02], [-15.05, 6.44, 11.03], [-8.49, 4.12, 11.1], [-2.7, 7.35, 12.92], [-11.74, 6.45, 13.04], [-9.26, 9.67, 13.04], [-7.05, 10.38, 13.17], [-8.66, 3.93, 14.95], [-10.13, 12.89, 15.08], [-5.93, 9.67, 15.08], [-6.04, 7.35, 15.2], [-6.9, 10.57, 16.98], [-9.26, 9.67, 17.11], [-11.74, 6.45, 17.11], [-2.85, 7.15, 17.23], [-6.21, 7.18, 19.0], [-6.05, 9.7, 19.21], [4.92, 6.45, 19.21], [-8.64, 4.13, 19.19], [-2.55, 7.18, 20.99], [-11.73, 6.42, 21.22], [-9.12, 9.68, 21.34], [-6.89, 10.3, 21.57], [-3.44, 9.78, 23.14], [-7.66, 5.7, 22.29], [-5.68, 9.05, 23.2], [-5.74, 6.79, 23.33], [-10.23, 10.29, 6.56], [-1.49, 6.23, 7.24], [-12.13, 9.53, 7.36], [-12.5, 7.29, 6.93], [1.49, 4.1, 8.82], [-0.88, 3.23, 8.87], [1.64, 6.43, 8.95], [-9.5, 7.17, 9.13], [-12.83, 7.14, 10.88], [2.47, 3.22, 11.02], [-1.7, 6.44, 11.03], [-10.22, 10.56, 11.1], [-9.37, 7.35, 12.92], [1.61, 6.45, 13.04], [-0.86, 3.22, 13.04], [1.35, 3.93, 13.17], [-10.39, 10.38, 14.95], [-1.73, 6.45, 15.08], [-12.6, 9.67, 15.08], [-12.71, 7.35, 15.2], [1.5, 4.13, 16.98], [-0.86, 3.22, 17.11], [1.61, 6.45, 17.11], [-9.52, 7.15, 17.23], [-12.86, 7.16, 19.06], [2.47, 3.29, 19.18], [-1.66, 6.35, 19.05], [-10.16, 10.54, 19.37], [-9.31, 7.28, 21.13], [1.43, 6.74, 21.45], [-0.91, 3.25, 21.21], [1.28, 4.2, 21.32], [-10.27, 10.39, 23.26], [-14.91, 6.65, 23.41], [-12.22, 9.45, 22.49], [-12.58, 7.5, 23.32], [-1.84, 3.84, 6.56], [-8.16, 6.23, 7.24], [-3.73, 3.09, 7.36], [0.84, 7.29, 6.93], [-5.18, 4.1, 8.82], [-2.6, 9.67, 8.87], [-5.04, 6.43, 8.95], [-1.1, 0.72, 9.13], [0.51, 7.14, 10.88], [-4.21, 3.22, 11.02], [-8.38, 6.44, 11.03], [-1.82, 4.12, 11.1], [-0.98, 0.9, 12.92], [-5.06, 6.45, 13.04], [-2.59, 9.67, 13.04], [-5.32, 3.93, 13.17], [-1.99, 3.93, 14.95], [-8.4, 6.45, 15.08], [-4.2, 3.22, 15.08], [0.64, 7.35, 15.2], [-5.18, 4.13, 16.98], [-2.59, 9.67, 17.11], [-5.06, 6.45, 17.11], [-1.12, 0.71, 17.23], [0.51, 7.13, 19.04], [-4.15, 3.18, 19.02], [-8.42, 6.46, 19.14], [-1.81, 4.06, 19.22], [-1.02, 0.92, 21.17], [-4.89, 6.39, 21.02], [-2.69, 9.45, 20.95], [-5.53, 3.97, 20.98], [-2.24, 4.22, 22.89], [-2.3, 7.09, 23.56], [-4.17, 3.12, 22.57], [0.29, 7.79, 23.78], [-7.21, 10.4, 45.28], [-4.22, 10.17, 44.24], [-11.61, 6.92, 44.27], [-11.9, 9.36, 43.21], [-9.3, 6.16, 43.15], [-9.16, 8.9, 42.5], [-6.67, 5.61, 42.44], [-5.89, 8.75, 41.76], [-8.49, 12.08, 41.79], [-2.6, 8.77, 40.74], [-10.1, 5.57, 40.72], [-10.0, 8.24, 39.9], [-7.48, 5.0, 39.89], [-7.47, 7.62, 38.97], [-10.0, 10.85, 38.97], [-4.16, 7.57, 38.18], [-6.69, 10.79, 38.18], [-10.86, 7.52, 37.38], [-8.33, 4.29, 37.38], [-8.32, 6.93, 36.48], [-10.86, 10.15, 36.48], [-5.78, 6.34, 35.59], [-8.31, 9.56, 35.59], [-12.48, 6.28, 34.79], [-5.01, 9.51, 34.79], [-9.18, 6.23, 33.99], [-11.71, 9.45, 33.99], [-6.64, 5.64, 33.1], [-9.17, 8.87, 33.1], [-9.16, 11.5, 32.2], [-6.63, 8.27, 32.2], [-10.8, 5.0, 31.4], [-3.32, 8.22, 31.4], [-7.49, 4.95, 30.61], [-10.02, 8.17, 30.61], [-10.03, 10.75, 29.76], [-7.46, 7.57, 29.65], [-7.48, 10.21, 28.77], [-4.88, 7.06, 28.76], [-3.93, 10.2, 27.8], [-11.65, 6.9, 27.92], [-11.03, 10.02, 27.27], [-8.25, 6.95, 27.06], [-8.5, 9.64, 26.35], [-5.57, 6.43, 26.19], [-5.95, 9.38, 25.45], [-8.54, 12.14, 25.55], [-10.15, 5.99, 24.63], [-2.15, 3.95, 45.28], [0.84, 3.72, 44.24], [-1.6, 6.92, 44.27], [-1.89, 9.36, 43.21], [0.71, 6.16, 43.15], [-4.1, 2.45, 42.5], [3.34, 5.61, 42.44], [-0.83, 2.3, 41.76], [-3.43, 5.64, 41.79], [-12.61, 8.77, 40.74], [-0.09, 5.57, 40.72], [0.01, 8.24, 39.9], [2.53, 5.0, 39.89], [-2.41, 1.18, 38.97], [-4.94, 4.4, 38.97], [-14.17, 7.57, 38.18], [-1.63, 4.35, 38.18], [-0.85, 7.52, 37.38], [1.68, 4.29, 37.38], [1.69, 6.93, 36.48], [-5.79, 3.7, 36.48], [4.23, 6.34, 35.59], [-3.25, 3.11, 35.59], [-2.47, 6.28, 34.79], [0.06, 3.06, 34.79], [0.83, 6.23, 33.99], [-6.65, 3.01, 33.99], [3.37, 5.64, 33.1], [-4.11, 2.42, 33.1], [-4.1, 5.05, 32.2], [-1.57, 1.83, 32.2], [-0.79, 5.0, 31.4], [-13.33, 8.22, 31.4], [2.52, 4.95, 30.61], [-0.01, 8.17, 30.61], [-4.88, 4.38, 29.59], [-2.47, 1.16, 29.7], [-2.38, 3.69, 28.63], [0.16, 0.54, 28.96], [0.85, 3.6, 27.96], [-1.54, 7.1, 27.92], [-5.69, 3.82, 27.0], [1.6, 6.82, 27.22], [-3.21, 2.95, 25.96], [4.2, 6.21, 26.66], [-0.85, 1.87, 25.12], [-3.01, 5.8, 25.55], [0.58, 4.71, 24.67]], "relaxed_positions_A": [[-8.51, 3.84, 6.56], [-9.89, 12.67, 7.24], [-5.46, 9.53, 7.36], [-5.83, 7.29, 6.93], [-6.91, 10.55, 8.82], [-9.28, 9.67, 8.87], [-11.71, 6.43, 8.95], [-2.83, 7.17, 9.13], [-6.16, 7.14, 10.88], [-5.93, 9.67, 11.02], [-15.05, 6.44, 11.03], [-8.49, 4.12, 11.1], [-2.7, 7.35, 12.92], [-11.74, 6.45, 13.04], [-9.26, 9.67, 13.04], [-7.05, 10.38, 13.17], [-8.66, 3.93, 14.95], [-10.13, 12.89, 15.08], [-5.93, 9.67, 15.08], [-6.04, 7.35, 15.2], [-6.9, 10.57, 16.98], [-9.26, 9.67, 17.11], [-11.74, 6.45, 17.11], [-2.85, 7.15, 17.23], [-6.21, 7.18, 19.01], [-6.06, 9.71, 19.23], [4.91, 6.44, 19.21], [-8.64, 4.14, 19.19], [-2.56, 7.22, 20.99], [-11.74, 6.42, 21.21], [-9.16, 9.68, 21.36], [-6.91, 10.3, 21.59], [-3.44, 9.81, 23.16], [-7.71, 5.74, 22.36], [-5.68, 9.06, 23.22], [-5.72, 6.79, 23.33], [-10.23, 10.29, 6.56], [-1.49, 6.23, 7.24], [-12.13, 9.53, 7.36], [-12.5, 7.29, 6.93], [1.49, 4.1, 8.82], [-0.88, 3.23, 8.87], [1.64, 6.43, 8.95], [-9.5, 7.17, 9.13], [-12.83, 7.14, 10.88], [2.47, 3.22, 11.02], [-1.7, 6.44, 11.03], [-10.22, 10.56, 11.1], [-9.37, 7.35, 12.92], [1.61, 6.45, 13.04], [-0.86, 3.22, 13.04], [1.35, 3.93, 13.17], [-10.39, 10.38, 14.95], [-1.73, 6.45, 15.08], [-12.6, 9.67, 15.08], [-12.71, 7.35, 15.2], [1.5, 4.13, 16.98], [-0.86, 3.22, 17.11], [1.61, 6.45, 17.11], [-9.52, 7.15, 17.23], [-12.87, 7.16, 19.06], [2.47, 3.29, 19.19], [-1.68, 6.36, 19.06], [-10.16, 10.53, 19.36], [-9.32, 7.29, 21.14], [1.44, 6.75, 21.42], [-0.92, 3.25, 21.2], [1.26, 4.21, 21.33], [-10.29, 10.4, 23.26], [-14.91, 6.67, 23.41], [-12.25, 9.45, 22.52], [-12.56, 7.49, 23.32], [-1.84, 3.84, 6.56], [-8.16, 6.23, 7.24], [-3.73, 3.09, 7.36], [0.84, 7.29, 6.93], [-5.18, 4.1, 8.82], [-2.6, 9.67, 8.87], [-5.04, 6.43, 8.95], [-1.1, 0.72, 9.13], [0.51, 7.14, 10.88], [-4.21, 3.22, 11.02], [-8.38, 6.44, 11.03], [-1.82, 4.12, 11.1], [-0.98, 0.9, 12.92], [-5.06, 6.45, 13.04], [-2.59, 9.67, 13.04], [-5.32, 3.93, 13.17], [-1.99, 3.93, 14.95], [-8.4, 6.45, 15.08], [-4.2, 3.22, 15.08], [0.64, 7.35, 15.2], [-5.18, 4.13, 16.98], [-2.59, 9.67, 17.11], [-5.06, 6.45, 17.11], [-1.12, 0.71, 17.23], [0.51, 7.12, 19.03], [-4.14, 3.17, 19.02], [-8.43, 6.47, 19.14], [-1.81, 4.07, 19.21], [-1.02, 0.92, 21.17], [-4.89, 6.4, 21.01], [-2.69, 9.49, 20.97], [-5.5, 3.96, 21.0], [-2.2, 4.19, 22.93], [-2.32, 6.98, 23.53], [-4.18, 3.13, 22.62], [0.31, 7.79, 23.8], [-7.18, 10.41, 45.22], [-4.18, 10.17, 44.17], [-11.57, 6.93, 44.21], [-11.86, 9.37, 43.14], [-9.27, 6.17, 43.09], [-9.13, 8.91, 42.44], [-6.63, 5.61, 42.38], [-5.85, 8.75, 41.69], [-8.45, 12.09, 41.73], [-2.57, 8.78, 40.67], [-10.06, 5.58, 40.66], [-9.96, 8.25, 39.84], [-7.44, 5.01, 39.82], [-7.43, 7.63, 38.91], [-9.96, 10.85, 38.91], [-4.12, 7.58, 38.11], [-6.65, 10.8, 38.11], [-10.83, 7.52, 37.31], [-8.29, 4.3, 37.31], [-8.29, 6.94, 36.42], [-10.82, 10.16, 36.42], [-5.75, 6.34, 35.52], [-8.28, 9.57, 35.52], [-12.45, 6.29, 34.73], [-4.97, 9.51, 34.73], [-9.14, 6.24, 33.93], [-11.67, 9.46, 33.93], [-6.6, 5.65, 33.03], [-9.13, 8.87, 33.03], [-9.12, 11.5, 32.14], [-6.59, 8.28, 32.14], [-10.76, 5.01, 31.34], [-3.28, 8.23, 31.34], [-7.46, 4.95, 30.54], [-9.99, 8.18, 30.54], [-10.01, 10.74, 29.74], [-7.43, 7.56, 29.63], [-7.47, 10.19, 28.78], [-4.88, 7.03, 28.73], [-3.9, 10.19, 27.77], [-11.64, 6.91, 27.9], [-10.98, 10.03, 27.27], [-8.22, 6.96, 27.06], [-8.46, 9.64, 26.42], [-5.57, 6.4, 26.21], [-5.95, 9.34, 25.49], [-8.53, 12.1, 25.58], [-10.2, 5.94, 24.69], [-2.11, 3.96, 45.22], [0.88, 3.73, 44.17], [-1.56, 6.93, 44.21], [-1.85, 9.37, 43.14], [0.74, 6.17, 43.09], [-4.06, 2.46, 42.44], [3.38, 5.61, 42.38], [-0.79, 2.31, 41.69], [-3.39, 5.64, 41.73], [-12.58, 8.78, 40.67], [-0.05, 5.58, 40.66], [0.05, 8.25, 39.84], [2.57, 5.01, 39.82], [-2.37, 1.18, 38.91], [-4.9, 4.41, 38.91], [-14.13, 7.58, 38.11], [-1.59, 4.35, 38.11], [-0.82, 7.52, 37.31], [1.72, 4.3, 37.31], [1.72, 6.94, 36.42], [-5.75, 3.71, 36.42], [4.26, 6.34, 35.52], [-3.21, 3.12, 35.52], [-2.44, 6.29, 34.73], [0.09, 3.07, 34.73], [0.87, 6.24, 33.93], [-6.61, 3.02, 33.93], [3.41, 5.65, 33.03], [-4.07, 2.43, 33.03], [-4.06, 5.06, 32.14], [-1.53, 1.84, 32.14], [-0.75, 5.01, 31.34], [-13.29, 8.23, 31.34], [2.55, 4.95, 30.54], [0.02, 8.18, 30.54], [-4.86, 4.37, 29.56], [-2.44, 1.15, 29.67], [-2.37, 3.67, 28.62], [0.16, 0.52, 28.94], [0.88, 3.58, 27.96], [-1.52, 7.11, 27.87], [-5.65, 3.81, 27.0], [1.65, 6.81, 27.23], [-3.16, 2.93, 26.02], [4.22, 6.19, 26.67], [-0.81, 1.84, 25.17], [-3.04, 5.74, 25.55], [0.58, 4.69, 24.7]], "largest_force_eV_per_A": 0.021}, "notes_on_the_results": {"warnings": ["RbErS₂'s bare levels, and so the dipole, are those of its partly filled plane, and may be far from a real surface's. So may the line-up, where the crystals hardly bond.", "The joined cell has rearranged, moving an atom of Mg in MgGeP₂ by 1.3 Å, and another search could end elsewhere."]}, "run_times": ["structure search with the learned potential PET-MAD and D3 (204 atoms): 368 s on 16 vCPUs (AMD EPYC).", "r²SCAN+rVV10 potentials and edges of a bulk crystal in our DFT code, 2 runs (4 to 8 atoms): 5 to 11 s each on 16 vCPUs (AMD EPYC, Intel Xeon).", "HSE06 band edges of a bulk crystal in our DFT code (8 atoms): 10 s on 16 vCPUs (AMD EPYC).", "HSE06 band edges of a bulk crystal in our DFT code (4 atoms): 19 s on 16 vCPUs (AMD EPYC).", "r²SCAN+rVV10 relaxation of a slab in our DFT code, 3 runs (96 to 204 atoms): 109 to 602 s each on 16 vCPUs (Intel Xeon).", "r²SCAN+rVV10 single point of a slab in our DFT code, 3 runs (96 to 204 atoms): 61 to 421 s each on 16 vCPUs (AMD EPYC, Intel Xeon)."]}